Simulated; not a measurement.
{"material": "F-43m CdS(110) on I-42d CuGaS₂(110)", "family": "junctions of semiconductors and insulators", "design": {"substrate": "CuGaS2", "film": "CdS F-43m", "fit": 1}, "method": "One abrupt interface between two stoichiometric slabs in vacuum, at 0 K, with the film strained to the substrate. Indices are on the axes of each space group's standard setting. Each crystal was relaxed beforehand in r²SCAN+rVV10 in VASP. The learned potential PET-MAD ranked its faces and endings, and with D3 chose the arrangement, and but for magnetic metals and some other magnets set the film's thinning and inner displacements and each slab's far face, which DFT holds as they are. r²SCAN+rVV10 in our DFT code (PAW, 480 eV, dipole correction) relaxed up to 6 Å on each side of the interface, and the same atoms of each slab alone, for up to three pairs of endings. The values are those of the pair with the highest work of separation less the cost of its two cuts, which is the potential's less what the bare slabs gain in DFT. Band edges are those of the unstrained bulk crystals in HSE06, plus any spin–orbit shift from r²SCAN in VASP, lined up by the atoms' potentials in each slab's middle, and followed to the interface along any field there.", "check_against_measurements": {"summary": "The valence offsets were compared with published measurements on 103 pairs, whatever face was measured, and the conduction offsets on 40, many of them derived from measured gaps. They were 0.91 and 0.93 eV off (root mean square). Half of the valence offsets were within 0.38 eV, but 19 missed by over 1 eV, and the worst by 3.9 eV. Sorted afterwards, those with a face that is said to be made neutral by a partly filled plane, or with a warning of a field, did no better than predicting no change, and those with a gap of over 6 eV were about 1.2 eV off. The work and the dipole are unchecked. About a fifth of the library was added after this comparison: most of its magnets, ordered alloys and semimetals, every crystal of over 24 atoms, and those with Pr, Nd or a noble gas.", "properties": {"valence offset": {"bar": "missed, with a mean error in a change of 0.92 eV, against a bar of 0.35 and 1.76 for predicting no change", "least_change_taken_as_resolved": "0.95 eV"}, "conduction offset": {"bar": "missed, with a mean error in a change of 0.70 eV, against a bar of 0.35 and 1.42 for predicting no change", "least_change_taken_as_resolved": "0.95 eV"}}}, "known_limit": "Our DFT code often warns that a k-mesh, which is shifted off Γ, lacks the crystal's symmetry. For 107 bulk crystals with that warning, the HSE06 gaps were within 0.1 eV of VASP's. Its effect on the slabs is untested.", "warnings": ["Nothing tests how far the two crystals would react in time, or whether this interface could be grown. Other faces, endings or oxygen contents can give very different values."], "substrate": {"formula": "CuGaS2", "space_group": "I-42d", "lattice_lengths_A": [5.306, 5.306, 10.462], "face": "(110)", "cells_in_the_ending": 1, "outer_planes_before_relaxing": "CuGaS₂, CuGaS₂ at 1.9 Å", "on_the_relaxed_bare_face": "each element's outermost atom lies at a depth of 0.0 Å for S, 0.8 Å for Cu and 0.8 Å for Ga", "hse06_gap_eV": 2.18, "r2scan_rvv10_gap_without_spin_orbit_coupling_eV": 1.28, "spin_orbit_coupling_included": true, "bare_ionisation_energy_eV": 6.03, "bare_electron_affinity_eV": 3.84}, "film": {"formula": "CdS", "space_group": "F-43m", "lattice_lengths_A": [5.862, 5.862, 5.862], "face": "(110)", "cells_in_the_ending": 1, "outer_planes_before_relaxing": "CdS, CdS at 2.1 Å", "on_the_relaxed_bare_face": "each element's outermost atom lies at a depth of 0.0 Å for S and 0.6 Å for Cd", "note": "The lattice lengths are the unstrained crystal's, and the bare levels the strained film's.", "hse06_gap_eV": 2.11, "r2scan_rvv10_gap_without_spin_orbit_coupling_eV": 1.5, "spin_orbit_coupling_included": true, "bare_ionisation_energy_eV": 6.7, "bare_electron_affinity_eV": 4.59}, "fit": "3 cells of CdS(110) on 2 of CuGaS₂(110), with [1-1-2] along [1-10], in 78.5 Å² and 162 atoms; the film is strained by +4.5% and +3.0% in the plane and −3.7% along its normal", "values": {"valence_offset_eV": -0.88, "conduction_offset_eV": -0.96, "work_of_separation_J_per_m2": 0.52, "shortest_distance_across_A": 2.36, "interface_dipole_eV": -0.21, "alignment": "staggered (type II), with the lower conduction edge in CdS and the higher valence edge in CuGaS₂"}, "standard_errors": {}, "definitions": {"valence_offset_eV": "The film's valence edge less the substrate's.", "conduction_offset_eV": "The film's conduction edge less the substrate's.", "work_of_separation_J_per_m2": "The energy to part the interface into two relaxed slabs, with the film still strained.", "shortest_distance_across_A": "The shortest distance between an atom of the substrate and one of the film.", "interface_dipole_eV": "How far joining raises the film's levels against the substrate's, from where a common vacuum level puts them."}, "search": ["the learned potential PET-MAD, with D3's dispersion, relaxed 32 placings, and has a work of separation of 0.55 J/m² for this one", "CuGaS₂ ends, before relaxing and in one cell of its face, in CuGaS₂, CuGaS₂ at 1.9 Å", "CdS ends, before relaxing and in one cell of its face, in CdS, CdS at 2.1 Å"], "other_endings": [], "bonding": "shortest distance across 2.36 Å (S–Ga, the film's atom first); contacts within 1.17 times their covalent radii and 0.7 Å of both atoms' shortest: S–Ga 2.5 per nm² at 2.36–2.38 Å, Cd–S 3.8 per nm² at 2.55–2.80 Å, Cd–Cu 1.3 per nm² at 2.75 Å", "structure": {"cell_A": [[4.373, 6.097, 0.0], [-8.502, 6.097, 0.0], [0.0, 0.0, 57.6]], "symbols": "S Cu Ga S S Cu Ga S S Cu Ga S S Cu Ga S S Cu Ga S S Cu Ga S S Cu Ga S S Cu Ga S S Cu Ga S S Cu Ga S S Cu Ga S S Cu Ga S S Cu Ga S S Cu Ga S S Cu Ga S S Cu Ga S S Cu Ga S S Cu Ga S S Cu Ga S S Cu Ga S S Cu Ga S S Cu Ga S S Cu Ga S S Cu Ga S Cd S Cd S Cd S Cd S Cd S Cd S Cd S Cd S Cd S Cd S Cd S Cd S Cd S Cd S Cd S Cd S Cd S Cd S Cd S Cd S Cd S Cd S Cd S Cd S Cd S Cd S Cd S Cd S Cd S Cd S Cd S Cd S Cd S", "substrate_atoms": 96, "positions_from_the_learned_potential_A": [[-1.05, 5.41, 7.54], [-1.37, 3.24, 8.07], [-5.57, 6.47, 8.06], [-5.25, 8.43, 7.21], [0.09, 2.28, 9.44], [-6.15, 8.97, 9.23], [-2.13, 6.09, 9.41], [2.2, 5.25, 9.41], [-5.24, 8.38, 11.28], [-5.29, 6.09, 11.27], [-1.01, 3.06, 11.29], [-1.02, 5.35, 11.3], [2.22, 5.34, 13.16], [0.0, 0.0, 13.16], [2.19, 3.05, 13.16], [0.03, 2.29, 13.17], [-1.0, 5.33, 15.04], [-1.03, 3.05, 15.04], [-5.28, 6.1, 15.04], [-5.25, 8.39, 15.04], [0.03, 2.29, 16.91], [2.19, 3.05, 16.92], [0.0, 0.0, 16.92], [2.22, 5.33, 16.92], [-5.25, 8.38, 18.79], [-5.28, 6.1, 18.79], [-1.03, 3.05, 18.79], [-1.0, 5.34, 18.79], [2.22, 5.34, 20.67], [0.0, 0.0, 20.67], [2.19, 3.05, 20.67], [0.03, 2.29, 20.67], [-1.0, 5.33, 22.54], [-3.1, 9.15, 22.54], [-5.28, 6.1, 22.54], [-5.25, 8.39, 22.54], [-0.03, 2.31, 24.4], [2.12, 3.06, 24.39], [-0.01, 0.03, 24.4], [2.2, 5.35, 24.44], [-5.28, 8.34, 26.22], [-5.1, 6.03, 26.44], [-3.19, 9.16, 26.06], [-0.95, 5.34, 26.29], [2.28, 5.34, 28.32], [-0.2, 0.16, 27.66], [-6.15, 9.18, 28.18], [0.21, 2.31, 28.04], [-7.49, 5.41, 7.54], [-3.43, 9.33, 8.07], [0.86, 6.47, 8.06], [-3.19, 2.34, 7.21], [-1.98, 8.38, 9.44], [0.29, 8.97, 9.23], [4.31, 6.09, 9.41], [-4.24, 5.25, 9.41], [-3.17, 2.29, 11.28], [1.14, 6.09, 11.27], [-3.08, 9.16, 11.29], [-3.08, 11.44, 11.3], [-4.22, 5.34, 13.16], [-2.06, 6.1, 13.16], [-4.25, 3.05, 13.16], [-2.04, 8.38, 13.17], [-3.07, 11.43, 15.04], [-3.1, 9.15, 15.04], [1.15, 6.1, 15.04], [-3.19, 2.29, 15.04], [-2.03, 8.39, 16.91], [-4.25, 3.05, 16.92], [-2.06, 6.1, 16.92], [-4.22, 5.33, 16.92], [1.18, 8.38, 18.79], [1.15, 6.1, 18.79], [-3.1, 9.15, 18.79], [-7.44, 5.34, 18.79], [-4.22, 5.34, 20.67], [-2.06, 6.1, 20.67], [-4.25, 3.05, 20.67], [-2.04, 8.38, 20.67], [-3.07, 11.43, 22.54], [-1.03, 3.05, 22.54], [1.15, 6.1, 22.54], [-3.19, 2.29, 22.54], [-1.95, 8.37, 24.33], [-4.15, 3.0, 24.55], [-2.04, 6.09, 24.42], [-4.19, 5.31, 24.43], [1.16, 8.38, 26.52], [1.26, 6.1, 26.42], [-1.04, 3.06, 26.34], [-7.34, 5.32, 26.18], [-4.42, 5.24, 28.48], [-2.61, 6.12, 27.58], [-0.17, 9.08, 28.36], [-2.3, 8.37, 27.94], [-7.18, 7.2, 49.79], [-5.03, 8.29, 50.39], [-5.01, 9.85, 48.41], [1.35, 5.18, 48.29], [-7.2, 6.78, 46.27], [-5.05, 8.22, 46.35], [-5.02, 9.79, 44.33], [1.34, 5.14, 44.33], [-7.21, 6.75, 42.34], [-5.06, 8.19, 42.34], [-5.02, 9.79, 40.34], [1.34, 5.14, 40.34], [-7.21, 6.75, 38.35], [-5.06, 8.19, 38.35], [-5.02, 9.79, 36.35], [1.34, 5.14, 36.35], [-7.2, 6.7, 34.36], [-5.07, 8.18, 34.32], [-5.04, 9.81, 32.34], [1.26, 4.97, 32.55], [-7.49, 7.09, 30.84], [-5.32, 8.29, 30.2], [-2.89, 7.2, 49.79], [-0.74, 8.29, 50.39], [-5.09, 3.75, 48.41], [-2.86, 11.28, 48.29], [-2.91, 6.78, 46.27], [-0.76, 8.22, 46.35], [-5.1, 3.7, 44.33], [-2.87, 11.24, 44.33], [-2.92, 6.75, 42.34], [-0.76, 8.19, 42.34], [-5.1, 3.7, 40.34], [-2.87, 11.24, 40.34], [-2.92, 6.75, 38.35], [-0.76, 8.19, 38.35], [-5.1, 3.7, 36.35], [-2.87, 11.24, 36.35], [-2.91, 6.81, 34.41], [-0.75, 8.24, 34.3], [-4.98, 3.73, 32.27], [-2.85, 11.16, 32.3], [-3.01, 6.89, 30.24], [-0.47, 8.02, 30.42], [1.41, 7.2, 49.79], [-0.82, 2.2, 50.39], [-0.8, 3.75, 48.41], [-2.94, 5.18, 48.29], [1.38, 6.78, 46.27], [-0.84, 2.13, 46.35], [-0.81, 3.7, 44.33], [-2.95, 5.14, 44.33], [1.37, 6.75, 42.34], [-0.85, 2.09, 42.34], [-0.81, 3.7, 40.34], [-2.95, 5.14, 40.34], [1.37, 6.75, 38.35], [-0.85, 2.09, 38.35], [-0.81, 3.7, 36.35], [-2.95, 5.14, 36.35], [1.37, 6.77, 34.38], [-0.84, 2.03, 34.48], [-1.0, 3.75, 32.58], [-2.99, 5.35, 32.28], [1.52, 6.39, 30.55], [-1.17, 2.07, 30.79]], "relaxed_positions_A": [[-1.05, 5.41, 7.54], [-1.37, 3.24, 8.07], [-5.57, 6.47, 8.06], [-5.25, 8.43, 7.21], [0.09, 2.28, 9.44], [-6.15, 8.97, 9.23], [-2.13, 6.09, 9.41], [2.2, 5.25, 9.41], [-5.24, 8.38, 11.28], [-5.29, 6.09, 11.27], [-1.01, 3.06, 11.29], [-1.02, 5.35, 11.3], [2.22, 5.34, 13.16], [0.0, 0.0, 13.16], [2.19, 3.05, 13.16], [0.03, 2.29, 13.17], [-1.0, 5.33, 15.04], [-1.03, 3.05, 15.04], [-5.28, 6.1, 15.04], [-5.25, 8.39, 15.04], [0.03, 2.29, 16.91], [2.19, 3.05, 16.92], [0.0, 0.0, 16.92], [2.22, 5.33, 16.92], [-5.25, 8.38, 18.79], [-5.28, 6.1, 18.79], [-1.03, 3.05, 18.79], [-1.0, 5.34, 18.79], [2.22, 5.34, 20.67], [0.0, 0.0, 20.67], [2.19, 3.05, 20.67], [0.03, 2.29, 20.67], [-1.0, 5.33, 22.54], [-3.1, 9.15, 22.54], [-5.28, 6.1, 22.54], [-5.25, 8.39, 22.54], [-0.03, 2.31, 24.41], [2.12, 3.06, 24.39], [-0.01, 0.04, 24.39], [2.21, 5.35, 24.45], [-5.28, 8.35, 26.23], [-5.11, 6.05, 26.44], [-3.18, 9.17, 26.06], [-0.97, 5.34, 26.32], [2.28, 5.34, 28.31], [-0.2, 0.16, 27.69], [-6.16, 9.19, 28.17], [0.2, 2.32, 28.08], [-7.49, 5.41, 7.54], [-3.43, 9.33, 8.07], [0.86, 6.47, 8.06], [-3.19, 2.34, 7.21], [-1.98, 8.38, 9.44], [0.29, 8.97, 9.23], [4.31, 6.09, 9.41], [-4.24, 5.25, 9.41], [-3.17, 2.29, 11.28], [1.14, 6.09, 11.27], [-3.08, 9.16, 11.29], [-3.08, 11.44, 11.3], [-4.22, 5.34, 13.16], [-2.06, 6.1, 13.16], [-4.25, 3.05, 13.16], [-2.04, 8.38, 13.17], [-3.07, 11.43, 15.04], [-3.1, 9.15, 15.04], [1.15, 6.1, 15.04], [-3.19, 2.29, 15.04], [-2.03, 8.39, 16.91], [-4.25, 3.05, 16.92], [-2.06, 6.1, 16.92], [-4.22, 5.33, 16.92], [1.18, 8.38, 18.79], [1.15, 6.1, 18.79], [-3.1, 9.15, 18.79], [-7.44, 5.34, 18.79], [-4.22, 5.34, 20.67], [-2.06, 6.1, 20.67], [-4.25, 3.05, 20.67], [-2.04, 8.38, 20.67], [-3.07, 11.43, 22.54], [-1.03, 3.05, 22.54], [1.15, 6.1, 22.54], [-3.19, 2.29, 22.54], [-1.96, 8.38, 24.33], [-4.17, 3.02, 24.53], [-2.04, 6.1, 24.41], [-4.19, 5.32, 24.44], [1.15, 8.38, 26.51], [1.23, 6.1, 26.41], [-1.04, 3.05, 26.34], [-7.34, 5.34, 26.2], [-4.45, 5.24, 28.49], [-2.64, 6.13, 27.59], [-0.16, 9.08, 28.35], [-2.31, 8.38, 27.95], [-7.16, 7.22, 49.8], [-5.01, 8.31, 50.4], [-4.99, 9.86, 48.42], [1.37, 5.2, 48.3], [-7.18, 6.8, 46.28], [-5.03, 8.24, 46.36], [-5.0, 9.81, 44.34], [1.36, 5.16, 44.34], [-7.19, 6.76, 42.35], [-5.04, 8.2, 42.35], [-5.0, 9.81, 40.35], [1.36, 5.16, 40.35], [-7.19, 6.76, 38.36], [-5.04, 8.2, 38.36], [-5.0, 9.81, 36.36], [1.36, 5.16, 36.36], [-7.19, 6.71, 34.33], [-5.06, 8.19, 34.33], [-5.04, 9.8, 32.32], [1.26, 4.96, 32.57], [-7.46, 7.07, 30.78], [-5.3, 8.29, 30.2], [-2.87, 7.22, 49.8], [-0.72, 8.31, 50.4], [-5.07, 3.77, 48.42], [-2.84, 11.29, 48.3], [-2.89, 6.8, 46.28], [-0.74, 8.24, 46.36], [-5.08, 3.71, 44.34], [-2.85, 11.25, 44.34], [-2.9, 6.76, 42.35], [-0.75, 8.2, 42.35], [-5.08, 3.71, 40.35], [-2.85, 11.25, 40.35], [-2.9, 6.76, 38.36], [-0.75, 8.2, 38.36], [-5.08, 3.71, 36.36], [-2.85, 11.25, 36.36], [-2.89, 6.82, 34.39], [-0.73, 8.25, 34.32], [-4.97, 3.73, 32.26], [-2.84, 11.15, 32.3], [-3.0, 6.87, 30.21], [-0.46, 8.01, 30.43], [1.42, 7.22, 49.8], [-0.8, 2.21, 50.4], [-0.78, 3.77, 48.42], [-2.92, 5.2, 48.3], [1.4, 6.8, 46.28], [-0.82, 2.14, 46.36], [-0.79, 3.71, 44.34], [-2.93, 5.16, 44.34], [1.39, 6.76, 42.35], [-0.83, 2.11, 42.35], [-0.79, 3.71, 40.35], [-2.93, 5.16, 40.35], [1.39, 6.76, 38.36], [-0.83, 2.11, 38.36], [-0.79, 3.71, 36.36], [-2.93, 5.16, 36.36], [1.38, 6.78, 34.36], [-0.83, 2.03, 34.5], [-0.99, 3.75, 32.58], [-2.98, 5.35, 32.29], [1.49, 6.35, 30.52], [-1.16, 2.0, 30.87]], "largest_force_eV_per_A": 0.057}, "run_times": ["structure search with the learned potential PET-MAD and D3 (162 atoms): 300 s on 16 vCPUs (AMD EPYC).", "r²SCAN+rVV10 potentials and edges of a bulk crystal in our DFT code, 2 runs (2 to 8 atoms): 7 to 13 s each on 16 vCPUs (AMD EPYC, Intel Xeon).", "HSE06 band edges of a bulk crystal in our DFT code, 2 runs (2 to 8 atoms): 7 to 11 s each on 16 vCPUs (AMD EPYC, Intel Xeon).", "r²SCAN+rVV10 relaxation of a slab in our DFT code, 3 runs (66 to 162 atoms): 32 to 310 s each on 16 vCPUs (AMD EPYC).", "r²SCAN+rVV10 single point of a slab in our DFT code, 3 runs (66 to 162 atoms): 36 to 281 s each on 16 vCPUs (AMD EPYC)."]}